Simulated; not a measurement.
{"series": "Diffusion of B in place of Si, with one Si vacancy, along interfaces of MoSi2 (C11b)", "what_changes": "the liner or cap", "about": "These values are gathered from the members' own records, and the series may have further members that aren't given here. A pair of members is compared in the methods that have both. The methods disagree on it if two put it in opposite orders, each by more than any stated margin, and it's otherwise too close to tell if one is within that margin. Signs are counted likewise. A percentage is null where the mean size is within the margin. Agreement between methods doesn't show that they're right.", "quantities": [{"quantity": "migration barrier in the easiest direction, in eV", "methods_and_checks": ["r²SCAN forms and saddles in the DFT code, from a learned potential's search, with the other methods as single points on those structures, scaled to their own lattices. They're at 0 K, with one defect in a small periodic cell. Each migration barrier counts from the lowest state in its own cell, so an interface that binds the mover can have a higher one than the crystal and still carry more. A migration barrier leaves out the cost of forming the defect. Antisites weren't sought beside a guest, while one of the host's own defects stands for any small group that was found with that atom less or more. Guests weren't tried inside the liner or cap. This sort missed its lab check, of activation energies along wires' interfaces. Differences between liners or caps were off by 0.39 eV, or 128% of their measured size. Real liners and caps are often amorphous, and ours are crystals."], "members": [{"member": "coincidence interface of tetragonal MoSi2(110) with N-terminated TiN(111)", "r²SCAN": 1.7, "PBEsol": 1.69, "RPBE": 1.73}, {"member": "coincidence interface of tetragonal MoSi2(110) with O-terminated α-quartz SiO2(0001)", "note": "The clean interface already has Mo on a site of the crystal's Si (1.3 Å from the plane). Sites here are named by their atoms in the clean cell. So a guest or vacancy in such an atom's place is really on the other sublattice, and its binding includes that antisite's removal, while the other element in its place restores the crystal's order.", "r²SCAN": 2.97, "PBEsol": 2.94, "RPBE": 3.02}, {"member": "coincidence interface of tetragonal MoSi2(110) with Si-terminated 3C-SiC(111)", "note": "For B in place of Si, with one Si vacancy, at the interface: at its highest point in either direction the two sides have sheared by 0.4 Å, which one defect couldn't do to a wide interface, so that barrier may depend on the cell's width. For B in place of Si, with one Si vacancy, at the interface: its highest hop along [-111] moves 3 atoms at once, by 6.9 Å in all, in a cell only 9.0 Å wide, so its barrier may depend on that width.", "r²SCAN": 1.7, "PBEsol": 1.57, "RPBE": 1.5}, {"member": "coincidence interface of tetragonal MoSi2(110) with Ta-terminated WC-type TaN(0001)", "r²SCAN": 2.63, "PBEsol": 2.49, "RPBE": 2.36}, {"member": "coincidence interface of tetragonal MoSi2(110) with Ti-terminated TiN(111)", "r²SCAN": 2.27, "PBEsol": 2.35, "RPBE": 2.11}, {"member": "coincidence interface of tetragonal MoSi2(110) with β-Si3N4(0001)", "r²SCAN": 2.2, "PBEsol": 1.97, "RPBE": 1.96}], "agreement": {"margin": 0.05, "all methods": {"on_each_member's_sign": {"agree": 6, "disagree": 0}, "on_each_pair's_order": {"agree": 14, "disagree": 0, "too_close_to_tell": 1}}, "PBEsol against r²SCAN": {"on_each_member's_sign": {"agree": 6, "disagree": 0}, "on_each_pair's_order": {"agree": 14, "disagree": 0, "too_close_to_tell": 1}, "mean_difference": -0.0767, "mean_absolute_difference_as_percent_of_the_mean_size": 4.6, "mean_absolute_difference_in_changes_between_members_as_percent_of_their_mean_size": 22.1}, "RPBE against r²SCAN": {"on_each_member's_sign": {"agree": 6, "disagree": 0}, "on_each_pair's_order": {"agree": 14, "disagree": 0, "too_close_to_tell": 1}, "mean_difference": -0.132, "mean_absolute_difference_as_percent_of_the_mean_size": 7.1, "mean_absolute_difference_in_changes_between_members_as_percent_of_their_mean_size": 26.6}}}, {"quantity": "segregation energy of the lowest state, in eV (negative where it's bound)", "methods_and_checks": ["r²SCAN forms and saddles in the DFT code, from a learned potential's search, with the other methods as single points on those structures, scaled to their own lattices. They're at 0 K, with one defect in a small periodic cell. Each migration barrier counts from the lowest state in its own cell, so an interface that binds the mover can have a higher one than the crystal and still carry more. A migration barrier leaves out the cost of forming the defect. Antisites weren't sought beside a guest, while one of the host's own defects stands for any small group that was found with that atom less or more. Guests weren't tried inside the liner or cap. This sort missed its lab check, of activation energies along wires' interfaces. Differences between liners or caps were off by 0.39 eV, or 128% of their measured size. Real liners and caps are often amorphous, and ours are crystals. The perfect crystal's energy, from which a segregation energy counts, is corrected to a cell of 432 sites, by a method's own change there, or else by that of r²SCAN (or RPBE, for RPBE+D4). In MoSi2 and WSi2 a defect's energy can converge slowly with the cell's size. So a weak binding's sign may differ at a lower coverage. "], "members": [{"member": "coincidence interface of tetragonal MoSi2(110) with N-terminated TiN(111)", "r²SCAN": -2.18, "PBEsol": -1.6, "RPBE": -2.09}, {"member": "coincidence interface of tetragonal MoSi2(110) with O-terminated α-quartz SiO2(0001)", "note": "The clean interface already has Mo on a site of the crystal's Si (1.3 Å from the plane). Sites here are named by their atoms in the clean cell. So a guest or vacancy in such an atom's place is really on the other sublattice, and its binding includes that antisite's removal, while the other element in its place restores the crystal's order.", "r²SCAN": -2.29, "PBEsol": -2.22, "RPBE": -2.49}, {"member": "coincidence interface of tetragonal MoSi2(110) with Si-terminated 3C-SiC(111)", "note": "For B in place of Si, with one Si vacancy, at the interface: at its highest point in either direction the two sides have sheared by 0.4 Å, which one defect couldn't do to a wide interface, so that barrier may depend on the cell's width. For B in place of Si, with one Si vacancy, at the interface: its highest hop along [-111] moves 3 atoms at once, by 6.9 Å in all, in a cell only 9.0 Å wide, so its barrier may depend on that width.", "r²SCAN": -1.23, "PBEsol": -0.69, "RPBE": -0.85}, {"member": "coincidence interface of tetragonal MoSi2(110) with Ta-terminated WC-type TaN(0001)", "r²SCAN": -2.62, "PBEsol": -2.32, "RPBE": -2.35}, {"member": "coincidence interface of tetragonal MoSi2(110) with Ti-terminated TiN(111)", "r²SCAN": -1.76, "PBEsol": -1.55, "RPBE": -1.57}, {"member": "coincidence interface of tetragonal MoSi2(110) with β-Si3N4(0001)", "r²SCAN": -1.73, "PBEsol": -1.3, "RPBE": -1.42}], "agreement": {"margin": 0.05, "all methods": {"on_each_member's_sign": {"agree": 6, "disagree": 0}, "on_each_pair's_order": {"agree": 12, "disagree": 1, "too_close_to_tell": 2}}, "PBEsol against r²SCAN": {"on_each_member's_sign": {"agree": 6, "disagree": 0}, "on_each_pair's_order": {"agree": 13, "disagree": 0, "too_close_to_tell": 2}, "mean_difference": 0.355, "mean_absolute_difference_as_percent_of_the_mean_size": 18.0, "mean_absolute_difference_in_changes_between_members_as_percent_of_their_mean_size": 40.6}, "RPBE against r²SCAN": {"on_each_member's_sign": {"agree": 6, "disagree": 0}, "on_each_pair's_order": {"agree": 13, "disagree": 1, "too_close_to_tell": 1}, "mean_difference": 0.173, "mean_absolute_difference_as_percent_of_the_mean_size": 12.2, "mean_absolute_difference_in_changes_between_members_as_percent_of_their_mean_size": 40.2}}}, {"quantity": "migration barrier in the easiest direction less the perfect crystal's, in eV", "methods_and_checks": ["r²SCAN forms and saddles in the DFT code, from a learned potential's search, with the other methods as single points on those structures, scaled to their own lattices. They're at 0 K, with one defect in a small periodic cell. Each migration barrier counts from the lowest state in its own cell, so an interface that binds the mover can have a higher one than the crystal and still carry more. A migration barrier leaves out the cost of forming the defect. Antisites weren't sought beside a guest, while one of the host's own defects stands for any small group that was found with that atom less or more. Guests weren't tried inside the liner or cap. This sort missed its lab check, of activation energies along wires' interfaces. Differences between liners or caps were off by 0.39 eV, or 128% of their measured size. Real liners and caps are often amorphous, and ours are crystals."], "members": [{"member": "coincidence interface of tetragonal MoSi2(110) with N-terminated TiN(111)", "r²SCAN": 1.08, "PBEsol": 1.08, "RPBE": 1.17}, {"member": "coincidence interface of tetragonal MoSi2(110) with O-terminated α-quartz SiO2(0001)", "note": "The clean interface already has Mo on a site of the crystal's Si (1.3 Å from the plane). Sites here are named by their atoms in the clean cell. So a guest or vacancy in such an atom's place is really on the other sublattice, and its binding includes that antisite's removal, while the other element in its place restores the crystal's order.", "r²SCAN": 2.36, "PBEsol": 2.32, "RPBE": 2.47}, {"member": "coincidence interface of tetragonal MoSi2(110) with Si-terminated 3C-SiC(111)", "note": "For B in place of Si, with one Si vacancy, at the interface: at its highest point in either direction the two sides have sheared by 0.4 Å, which one defect couldn't do to a wide interface, so that barrier may depend on the cell's width. For B in place of Si, with one Si vacancy, at the interface: its highest hop along [-111] moves 3 atoms at once, by 6.9 Å in all, in a cell only 9.0 Å wide, so its barrier may depend on that width.", "r²SCAN": 1.08, "PBEsol": 0.96, "RPBE": 0.94}, {"member": "coincidence interface of tetragonal MoSi2(110) with Ta-terminated WC-type TaN(0001)", "r²SCAN": 2.02, "PBEsol": 1.88, "RPBE": 1.81}, {"member": "coincidence interface of tetragonal MoSi2(110) with Ti-terminated TiN(111)", "r²SCAN": 1.65, "PBEsol": 1.73, "RPBE": 1.56}, {"member": "coincidence interface of tetragonal MoSi2(110) with β-Si3N4(0001)", "r²SCAN": 1.58, "PBEsol": 1.36, "RPBE": 1.4}], "agreement": {"margin": 0.05, "all methods": {"on_each_member's_sign": {"agree": 6, "disagree": 0}, "on_each_pair's_order": {"agree": 14, "disagree": 0, "too_close_to_tell": 1}}, "PBEsol against r²SCAN": {"on_each_member's_sign": {"agree": 6, "disagree": 0}, "on_each_pair's_order": {"agree": 14, "disagree": 0, "too_close_to_tell": 1}, "mean_difference": -0.0733, "mean_absolute_difference_as_percent_of_the_mean_size": 6.1, "mean_absolute_difference_in_changes_between_members_as_percent_of_their_mean_size": 21.5}, "RPBE against r²SCAN": {"on_each_member's_sign": {"agree": 6, "disagree": 0}, "on_each_pair's_order": {"agree": 14, "disagree": 0, "too_close_to_tell": 1}, "mean_difference": -0.07, "mean_absolute_difference_as_percent_of_the_mean_size": 8.4, "mean_absolute_difference_in_changes_between_members_as_percent_of_their_mean_size": 26.5}}}, {"quantity": "activation energy of that mover's dilute flux in the easiest direction less the perfect crystal's, in eV (with the segregation energy counted)", "methods_and_checks": ["r²SCAN forms and saddles in the DFT code, from a learned potential's search, with the other methods as single points on those structures, scaled to their own lattices. They're at 0 K, with one defect in a small periodic cell. Each migration barrier counts from the lowest state in its own cell, so an interface that binds the mover can have a higher one than the crystal and still carry more. A migration barrier leaves out the cost of forming the defect. Antisites weren't sought beside a guest, while one of the host's own defects stands for any small group that was found with that atom less or more. Guests weren't tried inside the liner or cap. This sort missed its lab check, of activation energies along wires' interfaces. Differences between liners or caps were off by 0.39 eV, or 128% of their measured size. Real liners and caps are often amorphous, and ours are crystals. The perfect crystal's energy, from which a segregation energy counts, is corrected to a cell of 432 sites, by a method's own change there, or else by that of r²SCAN (or RPBE, for RPBE+D4). In MoSi2 and WSi2 a defect's energy can converge slowly with the cell's size. So a weak binding's sign may differ at a lower coverage. "], "members": [{"member": "coincidence interface of tetragonal MoSi2(110) with N-terminated TiN(111)", "r²SCAN": -1.1, "PBEsol": -0.52, "RPBE": -0.92}, {"member": "coincidence interface of tetragonal MoSi2(110) with O-terminated α-quartz SiO2(0001)", "note": "The clean interface already has Mo on a site of the crystal's Si (1.3 Å from the plane). Sites here are named by their atoms in the clean cell. So a guest or vacancy in such an atom's place is really on the other sublattice, and its binding includes that antisite's removal, while the other element in its place restores the crystal's order.", "r²SCAN": 0.07, "PBEsol": 0.1, "RPBE": -0.02}, {"member": "coincidence interface of tetragonal MoSi2(110) with Si-terminated 3C-SiC(111)", "note": "For B in place of Si, with one Si vacancy, at the interface: at its highest point in either direction the two sides have sheared by 0.4 Å, which one defect couldn't do to a wide interface, so that barrier may depend on the cell's width. For B in place of Si, with one Si vacancy, at the interface: its highest hop along [-111] moves 3 atoms at once, by 6.9 Å in all, in a cell only 9.0 Å wide, so its barrier may depend on that width.", "r²SCAN": -0.14, "PBEsol": 0.27, "RPBE": 0.09}, {"member": "coincidence interface of tetragonal MoSi2(110) with Ta-terminated WC-type TaN(0001)", "r²SCAN": -0.61, "PBEsol": -0.44, "RPBE": -0.54}, {"member": "coincidence interface of tetragonal MoSi2(110) with Ti-terminated TiN(111)", "r²SCAN": -0.11, "PBEsol": 0.18, "RPBE": -0.01}, {"member": "coincidence interface of tetragonal MoSi2(110) with β-Si3N4(0001)", "r²SCAN": -0.15, "PBEsol": 0.06, "RPBE": -0.02}], "agreement": {"margin": 0.05, "all methods": {"on_each_member's_sign": {"agree": 2, "disagree": 3, "too_close_to_tell": 1}, "on_each_pair's_order": {"agree": 9, "disagree": 2, "too_close_to_tell": 4}}, "PBEsol against r²SCAN": {"on_each_member's_sign": {"agree": 3, "disagree": 3}, "on_each_pair's_order": {"agree": 9, "disagree": 2, "too_close_to_tell": 4}, "mean_difference": 0.282, "mean_absolute_difference_as_percent_of_the_mean_size": 77.5, "mean_absolute_difference_in_changes_between_members_as_percent_of_their_mean_size": 48.2}, "RPBE against r²SCAN": {"on_each_member's_sign": {"agree": 2, "disagree": 1, "too_close_to_tell": 3}, "on_each_pair's_order": {"agree": 9, "disagree": 1, "too_close_to_tell": 5}, "mean_difference": 0.103, "mean_absolute_difference_as_percent_of_the_mean_size": 36.7, "mean_absolute_difference_in_changes_between_members_as_percent_of_their_mean_size": 26.6}}}]}